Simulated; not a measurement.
{"formula": "Na2HfGe2O7", "space_group": "P-1", "property": "effective masses", "method": {"name": "r²SCAN without spin–orbit coupling or phonons, as the bare bands' conductivity masses, averaged over each edge's carriers at 300 K", "program": "The DFT code and BoltzTraP2 26.3.1", "known_error": "We have no test on bands as narrow as its holes', whose masses depend strongly on the functional, and whose real carriers often hop as small polarons, while in our tests the electrons' masses of 12 semiconductors were 8% off HSE06's."}, "notes": ["A carrier's mass is the harmonic mean over directions.", "The distance to the next band is the least at one k-point, among the states within 0.1 eV of the edge.", "The remaining notes are on the crystal's structure and ground state.", "The gap in r²SCAN is typically 20 to 30% too narrow, by our tests."], "values": {"electron_mass_mₑ": 0.46, "electron_masses_by_direction_mₑ": {"at 15° from the normal to the ab plane": 0.43, "at 12° from a": 0.45, "at 16° from b": 0.5}, "electron_density_of_states_mass_mₑ": 0.45, "effective_density_of_conduction_states_at_300_K_per_cm3": 7.6e+18, "conduction_bottom_at": "Γ", "distance_to_the_next_conduction_band_eV": 1.38, "hole_mass_mₑ": 5.3, "hole_masses_by_direction_mₑ": {"at 19° from [101]": 2.9, "at 25° from [1−10]": 5.5, "at 17° from [110]": 26}, "hole_density_of_states_mass_mₑ": 7.8, "effective_density_of_valence_states_at_300_K_per_cm3": 5.4e+20, "valence_top_at": "Γ", "distance_to_the_next_valence_band_eV": 0.04}, "structure": {"cell": {"a": 5.617, "b": 6.638, "c": 9.124, "alpha": 70.24, "beta": 89.11, "gamma": 87.36}, "sites": [["Na", "2i", 0.2269, 0.4085, 0.1193], ["Na", "2i", 0.2697, 0.157, 0.5048], ["Hf", "2i", 0.2673, 0.8014, 0.2773], ["Ge", "2i", 0.1988, 0.5521, 0.6644], ["Ge", "2i", 0.2752, 0.8553, 0.8563], ["O", "2i", 0.0459, 0.0206, 0.7521], ["O", "2i", 0.1022, 0.506, 0.3406], ["O", "2i", 0.2165, 0.5935, 0.8494], ["O", "2i", 0.2519, 0.7903, 0.5133], ["O", "2i", 0.2784, 0.7982, 0.0553], ["O", "2i", 0.4041, 0.3496, 0.6697], ["O", "2i", 0.4453, 0.0884, 0.2303]], "relaxed_in": "r²SCAN", "starting_structure": "a guess, made by putting other elements into another crystal's structure, and relaxing or resizing it with learned potentials"}, "ground_state": {"method": "r²SCAN", "program": "dft", "energy_above_hull_meV_per_atom": 0, "magnetic_order": "none"}, "run_times": {"this_property": ["r²SCAN single point with band energies, 5 runs (24 atoms, 36 k-points): from 21 s (bands at 100 k-points) to 52 s (bands at 320 k-points) on 16 vCPUs (Intel Xeon), summing to 2.7 min.", "BoltzTraP2, band interpolation and Boltzmann transport (24 atoms, 8 bands, 632 irreducible k-points): 9 s on 4 vCPUs (Intel Xeon).", "Together these used 44 vCPU-minutes."]}}